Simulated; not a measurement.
{"material": "amorphous Al₄₁Si₃₃Mg₂₆ oxide", "family": "silicate, aluminate and oxynitride glasses", "design": {"Al": 41, "Mg": 26, "Sr": 0, "La": 0, "Y": 0, "Sc": 0, "Ta": 0, "Ti": 0, "nitrogen": 0}, "nominal_atomic_percent": {"Al": 16.17, "Si": 13.02, "Mg": 10.26, "O": 60.55}, "method": "One small cell of this glass, which a learned potential quenched from the melt. r²SCAN in the DFT code relaxed the atoms without spin, in a cell whose volume the potential had set, and HSE06 was run on the result. A gap lies between a cell's highest filled and lowest empty levels at Γ, so tail and defect states count. The formation energy is from the elements' crystals and O₂ and N₂ molecules, with no correction. The quench is many orders of magnitude faster than any real melt's, and the glass has no hydrogen or pores, so a deposited film may be denser or lighter. This composition may crystallise or unmix when it is really melted.", "check_against_measurements": "None of these values has been checked against measurements.", "atoms_in_the_cell": {"Al": 12, "Mg": 8, "O": 46, "Si": 10}, "shows_crystalline_order": false, "formation_energy_ev_per_atom": -2.999, "r2scan_gap_ev": 4.438, "hse06_gap_ev": 5.535, "relaxation": {"converged": true, "steps": 5, "energy_change_ev": -0.063, "largest_force_left_ev_per_angstrom": 0.028}, "structure_from_the_learned_potential": {"cubic_cell_side_angstrom": 9.865, "positions_angstrom": {"Al": [[2.162, 9.416, 4.5], [3.279, 2.143, 5.981], [6.376, 8.766, 0.913], [7.14, 8.391, 7.815], [7.217, 1.92, 0.759], [4.368, 4.894, 0.768], [0.809, 3.891, 7.627], [8.538, 6.038, 4.009], [4.083, 1.841, 1.122], [3.002, 4.896, 5.771], [7.922, 0.788, 3.204], [8.094, 5.533, 7.008]], "Mg": [[3.293, 7.163, 3.276], [5.245, 0.861, 8.315], [2.728, 2.687, 3.356], [5.656, 3.722, 5.511], [0.92, 7.018, 5.875], [1.569, 3.99, 0.837], [0.069, 0.905, 5.745], [7.966, 4.778, 0.078]], "O": [[3.883, 8.931, 4.338], [9.456, 9.828, 3.252], [6.112, 9.058, 9.071], [5.207, 4.918, 9.06], [2.417, 6.194, 4.769], [8.828, 8.388, 8.305], [2.169, 1.286, 4.849], [6.795, 6.043, 3.691], [6.369, 4.588, 1.39], [0.061, 8.723, 0.881], [9.508, 2.54, 7.043], [6.934, 7.118, 1.187], [8.041, 1.252, 5.018], [3.978, 7.049, 8.169], [1.493, 2.936, 9.013], [9.491, 4.516, 1.206], [1.016, 2.951, 2.539], [1.795, 8.54, 2.947], [2.687, 5.562, 0.095], [4.973, 8.859, 1.971], [3.805, 3.556, 4.758], [8.993, 4.366, 3.858], [6.558, 9.115, 6.342], [4.101, 1.293, 2.796], [9.217, 4.915, 8.193], [7.057, 1.419, 7.356], [7.909, 2.834, 9.269], [1.534, 7.779, 8.867], [2.103, 3.48, 6.457], [5.548, 1.834, 0.211], [7.344, 0.285, 1.485], [2.88, 0.959, 0.273], [4.559, 6.117, 2.117], [9.414, 7.18, 3.049], [4.68, 5.197, 6.471], [6.694, 6.581, 7.619], [0.811, 0.394, 8.611], [8.899, 6.347, 5.719], [1.012, 8.943, 5.707], [3.255, 1.337, 7.637], [3.514, 3.48, 1.429], [8.175, 2.407, 2.269], [5.191, 1.701, 5.843], [7.236, 3.962, 6.768], [1.818, 5.69, 7.385], [6.254, 0.28, 3.947]], "Si": [[0.203, 8.531, 2.496], [6.607, 0.755, 5.732], [4.804, 9.764, 3.28], [2.088, 1.399, 8.823], [0.29, 8.785, 9.141], [2.488, 6.517, 8.653], [7.995, 2.728, 7.618], [6.228, 6.021, 2.181], [9.383, 3.569, 2.534], [5.141, 5.943, 7.84]]}}, "structure_relaxed_by_dft": {"cubic_cell_side_angstrom": 9.865, "positions_angstrom": {"Al": [[2.159, 9.418, 4.505], [3.254, 2.144, 5.978], [6.369, 8.765, 0.899], [7.135, 8.4, 7.814], [7.228, 1.923, 0.758], [4.383, 4.895, 0.771], [0.799, 3.893, 7.625], [8.547, 6.041, 4.01], [4.097, 1.857, 1.131], [2.988, 4.901, 5.774], [7.923, 0.782, 3.191], [8.089, 5.524, 6.998]], "Mg": [[3.296, 7.158, 3.288], [5.228, 0.873, 8.313], [2.725, 2.678, 3.37], [5.641, 3.703, 5.528], [0.935, 7.028, 5.876], [1.57, 3.995, 0.846], [0.076, 0.918, 5.698], [8.005, 4.796, 0.072]], "O": [[3.881, 8.943, 4.333], [9.449, 9.816, 3.274], [6.088, 9.058, 9.052], [5.163, 4.899, 9.039], [2.406, 6.197, 4.768], [8.81, 8.411, 8.336], [2.155, 1.295, 4.835], [6.81, 6.047, 3.674], [6.383, 4.601, 1.364], [0.063, 8.718, 0.894], [9.502, 2.538, 7.04], [6.925, 7.121, 1.176], [8.038, 1.283, 5.006], [3.97, 7.051, 8.173], [1.496, 2.95, 9.009], [9.501, 4.516, 1.214], [1.015, 2.944, 2.55], [1.796, 8.543, 2.96], [2.682, 5.585, 0.117], [4.979, 8.864, 1.967], [3.808, 3.542, 4.783], [9.004, 4.367, 3.858], [6.592, 9.082, 6.307], [4.121, 1.307, 2.805], [9.215, 4.942, 8.196], [7.069, 1.377, 7.358], [7.917, 2.84, 9.263], [1.504, 7.764, 8.838], [2.067, 3.481, 6.427], [5.554, 1.838, 0.209], [7.355, 0.28, 1.469], [2.892, 0.978, 0.284], [4.568, 6.105, 2.135], [9.428, 7.162, 3.04], [4.678, 5.211, 6.457], [6.693, 6.574, 7.639], [0.817, 0.394, 8.642], [8.907, 6.342, 5.724], [1.013, 8.954, 5.714], [3.232, 1.352, 7.634], [3.515, 3.492, 1.439], [8.17, 2.414, 2.275], [5.196, 1.673, 5.86], [7.236, 3.944, 6.768], [1.84, 5.674, 7.387], [6.261, 0.265, 3.949]], "Si": [[0.21, 8.527, 2.511], [6.618, 0.73, 5.712], [4.805, 9.764, 3.276], [2.083, 1.411, 8.843], [0.288, 8.788, 9.159], [2.483, 6.513, 8.657], [7.986, 2.692, 7.619], [6.236, 6.02, 2.17], [9.389, 3.573, 2.532], [5.125, 5.94, 7.835]]}}, "run_times": ["a learned potential's quench at 7 K/ps in LAMMPS, 4 melts to a run, 4 runs (398 to 403 atoms): 3,753 to 3,790 s each on 4 vCPUs (AMD EPYC).", "a learned potential's quench of 6 small cells in LAMMPS (76 atoms): 193 s on 4 vCPUs (AMD EPYC).", "r²SCAN relaxation, 6 runs (76 to 81 atoms): 13 to 45 s each on 16 vCPUs (AMD EPYC, Intel Xeon).", "r²SCAN single point, 6 runs (76 to 81 atoms): 7 to 9 s each on 16 vCPUs (AMD EPYC, Intel Xeon).", "HSE06 single point, 6 runs (76 to 81 atoms): 14 to 34 s each on 16 vCPUs (AMD EPYC, Intel Xeon)."]}